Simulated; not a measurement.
{"title": "H dissolved in ordered Ti₂CN, between its sites and at its vacancies", "series": ["H in conducting nitrides, at vacancies", "H in conducting nitrides, between the sites", "Light impurities in ordered Ti₂CN, at C vacancies", "Light impurities in ordered Ti₂CN, at N vacancies", "Light impurities in ordered Ti₂CN, at Ti vacancies", "Light impurities in ordered Ti₂CN, between the sites"], "method": "Plane-wave PAW DFT in VASP 6.6.1, in a neutral periodic cell of the ideal crystal, of fixed size, with no spin–orbit coupling. The supercells have no spin, though PBEsol tested the guest's main structures for a moment. The learned potentials PET-OMat-S 1.0 and PET-MAD-S 1.6 proposed structures and shaped the optimiser's steps, and give none of the values. r²SCAN relaxed them with quicker settings: a coarse 2×2×2 k-mesh, a smearing of 0.2 eV, a cutoff of 400 eV, and softer PAW datasets, some with fewer semicore shells. Those also gave the guest's force constants, by central differences with the host held still. Its final energies are single points at 500 eV, with the recommended or harder datasets, on a 5×5×5 mesh in the coarse mesh's density (Harris's energy), extrapolated from a smearing of 0.1 eV to none. For those each structure was given any symmetry that it had within 0.1 Å, and stretched to those datasets' lattice, which was relaxed at 800 eV. r²SCAN+rVV10, PBEsol and RPBE gave single points at those structures on the coarse mesh, stretched to each one's own lattice (for r²SCAN+rVV10 only to first order, by the pressure), and take r²SCAN's correction for the mesh and its force constants. Each relaxed its own gases and elements.", "search": "Each potential relaxed the guest from starts all over the crystal and within 2.8 Å of each vacancy, and shook the lowest forms. Forms with a neighbour of another element in the vacancy, and the guest at that neighbour's site, were also sought. r²SCAN screened the unlike low ones by single points, and relaxed the likeliest. A lower form can be missed, and the guest meets no other defect or guest. Twenty random cases were searched again, harder and from another seed but with the same potentials. They gave no lower interstitial, and one trap that was 0.04 eV lower. ", "definitions": "A solution energy is that of putting one guest atom in the crystal, in the lowest form found, and is positive where that costs energy. It's static unless it has the zero-point energies, of the guest and the gas alone. At a vacancy the guest may take the empty site or lie beside it, and the removed atom joins its own pure element (diamond; N₂ gas; hexagonal close-packed Ti), so those energies are lower in a crystal that is poor in that element, and the sites are not for one equilibrium. A binding energy is that gained when an interstitial guest meets a vacancy that is already there. A solubility is the guests per host atom in equilibrium with 1 bar of each named gas, for an ideal gas and guests that don't meet. Above about −2 it only says how far the guest's activity must fall for the solution to be dilute, and any compound that the guest forms with the host would cap it. Values at a temperature count the guest's own harmonic vibrations and its equivalent places, but not the host's vibrations, expansion, melting or changes of phase, which can be worth a decade or two. A relaxation volume is the defect's swelling of the crystal at a fixed shape: the rise in the cell's pressure times its volume, over the bulk modulus for an even scaling of the perfect crystal. A free crystal's can differ much where the crystal is anisotropic or its atoms shift under pressure, and a small one even in sign. The strain energy is roughly what the even swelling would release, and hasn't been taken off.", "known_errors": "We found no sound measurement for this sort of guest and host, so these values are unchecked. In tests, a still finer mesh moved solution and binding energies by up to 0.07 eV (6%) in eight cases, harder datasets at 600 eV by up to 0.04 eV (1%) in six, and a self-consistent density moved five solution energies by up to 0.03 eV (1%). Seventeen metals' vacancies were within 3% of a second program's. The fine mesh's own correction can be 0.6 eV (20 to 60%), so the other methods, which borrow it, aren't wholly independent. The cell's size wasn't tested. Relaxation volumes come from the coarse mesh, and were up to 12% off for five interstitials, and probably about 20% for copper's vacancy, though one doubtful test gave 50%.", "host": {"name": "ordered Ti₂CN", "structure": "rock salt with C and N in the γ-LiFeO₂ order, as a model of the random alloy", "space_group": "I4_1/amd (141)", "r²SCAN lattice constants, Å": [4.277, 4.277, 8.592], "r²SCAN bulk modulus, under a uniform stretch with no relaxation, GPa": 282, "supercell": "128 sites, about 12 Å or more from their images", "formation energy, eV per atom": {"r²SCAN": -1.53, "r²SCAN+rVV10": -1.58, "PBEsol": -1.46, "RPBE": -1.23}, "r²SCAN mean Bader charges, e": {"Ti": 1.8, "C": -1.86, "N": -1.74}}, "forms": {"as an interstitial": {"solution energy, eV": {"from H₂ gas": {"static": {"r²SCAN": 1.65, "r²SCAN+rVV10": 1.62, "PBEsol": 1.41, "RPBE": 1.66}, "with zero-point energies": {"r²SCAN": 1.82, "r²SCAN+rVV10": 1.8, "PBEsol": 1.59, "RPBE": 1.84}}}, "agreement": "r²SCAN, r²SCAN+rVV10, PBEsol and RPBE put the static solution energy from H₂ gas from 1.41 to 1.66 eV, a spread of 15% of r²SCAN's value.", "log₁₀ of the solubility in this form": {"under H₂": {"100 °C": {"r²SCAN": -27.1, "r²SCAN+rVV10": -26.8, "PBEsol": -24.0, "RPBE": -27.3}, "400 °C": {"r²SCAN": -16.5, "r²SCAN+rVV10": -16.4, "PBEsol": -14.8, "RPBE": -16.7}, "800 °C": {"r²SCAN": -11.7, "r²SCAN+rVV10": -11.6, "PBEsol": -10.6, "RPBE": -11.8}}}, "r²SCAN's lowest form": {"form": "The guest lies 1.09 Å from the nearest site, which is one of C.", "guest's nearest atoms' distances, Å": {"C": [1.13]}, "guest's Bader charge, e": -0.21, "guest's Bader volume, Å³": 2.6, "quanta of the guest's vibrations, meV": [152, 174, 291], "relaxation volume, Å³": 2.8, "strain energy of the fixed cell, eV": 0.01, "atoms around the guest (x y z from it, Å)": "C -0.64 -0.64 0.68; Ti -0.67 -0.65 -1.58; Ti -0.66 1.61 0.65; Ti 1.61 -0.66 0.72; C -0.63 1.52 -1.50; N 1.52 -0.63 -1.50; N 1.52 1.52 0.66; Ti 1.52 1.51 -1.52; Ti -0.62 -2.78 0.62; Ti -2.78 -0.62 0.68; Ti -0.62 -0.62 2.80; N -2.76 -0.62 -1.51; C -0.62 -2.77 -1.51; N -2.76 1.52 0.65; N 1.53 -2.76 0.66; N -0.62 1.52 2.80; C 1.53 -0.62 2.81; Ti 1.52 -2.75 -1.53"}}, "at the C vacancy": {"lone vacancy's formation energy, eV": {"r²SCAN": 1.26, "r²SCAN+rVV10": 1.33, "PBEsol": 0.86, "RPBE": 0.8}, "solution energy, with the making of the vacancy, eV": {"from H₂ gas": {"static": {"r²SCAN": 0.74, "r²SCAN+rVV10": 0.75, "PBEsol": 0.19, "RPBE": 0.47}, "with zero-point energies": {"r²SCAN": 0.75, "r²SCAN+rVV10": 0.77, "PBEsol": 0.21, "RPBE": 0.49}}}, "binding energy, eV": {"static": {"r²SCAN": 2.17, "r²SCAN+rVV10": 2.2, "PBEsol": 2.09, "RPBE": 1.99}, "with zero-point energies": {"r²SCAN": 2.33, "r²SCAN+rVV10": 2.36, "PBEsol": 2.25, "RPBE": 2.15}}, "agreement": "r²SCAN, r²SCAN+rVV10, PBEsol and RPBE put the static binding energy from 1.99 to 2.20 eV, a spread of 10% of r²SCAN's value.", "log₁₀ of the vacancies per host atom that would trap half of the guests": {"100 °C": {"r²SCAN": -31.2, "r²SCAN+rVV10": -31.6, "PBEsol": -30.1, "RPBE": -28.7}, "400 °C": {"r²SCAN": -17.3, "r²SCAN+rVV10": -17.5, "PBEsol": -16.7, "RPBE": -16.0}, "800 °C": {"r²SCAN": -11.0, "r²SCAN+rVV10": -11.1, "PBEsol": -10.6, "RPBE": -10.1}}, "the lone vacancy, in r²SCAN": "Its lowest form found isn't the plain one. Site with no atom of its own within 0.7 Å: N (3.0 Å from the emptied site). An atom of N (0.0 Å from the emptied site) stands on a site of C.", "in r²SCAN": {"form": "The guest is on a site of N, 0.01 Å from its centre. An atom of N (3.0 Å from the guest) stands on a site of C.", "guest's nearest atoms' distances, Å": {"Ti": [2.24, 2.26, 2.26, 2.26, 2.26, 2.27]}, "guest's Bader charge, e": -0.74, "guest's Bader volume, Å³": 7.5, "quanta of the guest's vibrations, meV": [100, 101, 103], "relaxation volume, Å³": 0.1, "strain energy of the fixed cell, eV": 0.0, "atoms around the guest (x y z from it, Å)": "Ti -0.01 0.00 -2.24; Ti -0.01 0.00 2.26; Ti 2.26 0.00 -0.01; Ti -0.01 -2.26 0.02; Ti -0.01 2.26 0.02; Ti -2.27 0.00 0.00; C 2.12 2.12 0.01; C 2.12 -2.12 0.01; N 0.00 -2.12 -2.13; N 0.00 2.12 -2.13; C -2.14 -2.13 0.01; C -2.14 2.13 0.01; C -2.14 0.00 -2.13; N 2.13 0.00 -2.14; N 2.13 0.00 2.15; C -0.01 2.13 2.15; C -0.01 -2.13 2.15; N -2.14 0.00 2.16"}}, "at the N vacancy": {"lone vacancy's formation energy, eV": {"r²SCAN": 2.98, "r²SCAN+rVV10": 3.19, "PBEsol": 2.81, "RPBE": 2.01}, "solution energy, with the making of the vacancy, eV": {"from H₂ gas": {"static": {"r²SCAN": 2.43, "r²SCAN+rVV10": 2.59, "PBEsol": 2.11, "RPBE": 1.66}, "with zero-point energies": {"r²SCAN": 2.45, "r²SCAN+rVV10": 2.61, "PBEsol": 2.13, "RPBE": 1.68}}}, "binding energy, eV": {"static": {"r²SCAN": 2.19, "r²SCAN+rVV10": 2.22, "PBEsol": 2.11, "RPBE": 2.01}, "with zero-point energies": {"r²SCAN": 2.35, "r²SCAN+rVV10": 2.38, "PBEsol": 2.27, "RPBE": 2.17}}, "agreement": "r²SCAN, r²SCAN+rVV10, PBEsol and RPBE put the static binding energy from 2.01 to 2.22 eV, a spread of 10% of r²SCAN's value.", "log₁₀ of the vacancies per host atom that would trap half of the guests": {"100 °C": {"r²SCAN": -31.5, "r²SCAN+rVV10": -31.9, "PBEsol": -30.4, "RPBE": -29.0}, "400 °C": {"r²SCAN": -17.5, "r²SCAN+rVV10": -17.7, "PBEsol": -16.9, "RPBE": -16.1}, "800 °C": {"r²SCAN": -11.1, "r²SCAN+rVV10": -11.2, "PBEsol": -10.7, "RPBE": -10.2}}, "in r²SCAN": {"form": "The guest is on a site of N, 0.0 Å from its centre.", "guest's nearest atoms' distances, Å": {"Ti": [2.25, 2.25, 2.27, 2.27, 2.27, 2.27]}, "guest's Bader charge, e": -0.74, "guest's Bader volume, Å³": 7.5, "quanta of the guest's vibrations, meV": [101, 101, 103], "relaxation volume, Å³": 1.3, "strain energy of the fixed cell, eV": 0.0, "atoms around the guest (x y z from it, Å)": "Ti 0.00 0.00 2.25; Ti 0.00 0.00 -2.25; Ti 2.27 0.00 0.01; Ti -2.27 0.00 0.01; Ti 0.00 -2.27 -0.01; Ti 0.00 2.27 -0.01; C 2.13 2.13 0.00; C -2.13 -2.13 0.00; C 2.13 -2.13 0.00; C -2.13 2.13 0.00; C -2.13 0.00 2.14; C 2.13 0.00 2.14; C 0.00 -2.13 -2.14; C 0.00 2.13 -2.14; N 0.00 2.13 2.15; N 0.00 -2.13 2.15; N 2.13 0.00 -2.15; N -2.13 0.00 -2.15"}}, "at the Ti vacancy": {"lone vacancy's formation energy, eV": {"r²SCAN": 5.58, "r²SCAN+rVV10": 5.76, "PBEsol": 6.02, "RPBE": 5.2}, "solution energy, with the making of the vacancy, eV": {"from H₂ gas": {"static": {"r²SCAN": 5.31, "r²SCAN+rVV10": 5.44, "PBEsol": 5.54, "RPBE": 5.06}, "with zero-point energies": {"r²SCAN": 5.42, "r²SCAN+rVV10": 5.55, "PBEsol": 5.65, "RPBE": 5.16}}}, "binding energy, eV": {"static": {"r²SCAN": 1.92, "r²SCAN+rVV10": 1.95, "PBEsol": 1.89, "RPBE": 1.8}, "with zero-point energies": {"r²SCAN": 1.99, "r²SCAN+rVV10": 2.01, "PBEsol": 1.95, "RPBE": 1.87}}, "agreement": "r²SCAN, r²SCAN+rVV10, PBEsol and RPBE put the static binding energy from 1.80 to 1.95 eV, a spread of 8% of r²SCAN's value.", "log₁₀ of the vacancies per host atom that would trap half of the guests": {"100 °C": {"r²SCAN": -26.7, "r²SCAN+rVV10": -27.0, "PBEsol": -26.2, "RPBE": -25.1}, "400 °C": {"r²SCAN": -14.9, "r²SCAN+rVV10": -15.1, "PBEsol": -14.6, "RPBE": -14.0}, "800 °C": {"r²SCAN": -9.5, "r²SCAN+rVV10": -9.6, "PBEsol": -9.3, "RPBE": -8.9}}, "in r²SCAN": {"form": "The guest lies 1.05 Å from the nearest site, which is one of Ti. Site with no atom of its own within 0.7 Å: Ti (1.1 Å from the guest).", "guest's nearest atoms' distances, Å": {"C": [1.11]}, "guest's Bader charge, e": 0.16, "guest's Bader volume, Å³": 3.2, "quanta of the guest's vibrations, meV": [56, 69, 354], "relaxation volume, Å³": -0.9, "strain energy of the fixed cell, eV": 0.0, "atoms around the guest (x y z from it, Å)": "C 0.00 0.00 1.11; Ti 0.00 2.17 1.00; Ti 0.00 -2.17 1.00; Ti -2.17 0.00 1.05; Ti 2.17 0.00 1.05; C 0.00 2.19 -1.07; C 0.00 -2.19 -1.07; N -2.24 0.00 -1.07; N 2.24 0.00 -1.07; Ti -2.11 -2.09 -1.09; Ti 2.11 2.09 -1.09; Ti 2.11 -2.09 -1.09; Ti -2.11 2.09 -1.09; Ti 0.00 0.00 3.19; N -2.14 2.14 1.06; N 2.14 2.14 1.06; N -2.14 -2.14 1.06; N 2.14 -2.14 1.06; N 0.00 0.00 -3.30"}}}, "run_times": ["a perfect crystal, relaxed in r²SCAN in VASP, 4 runs (2 to 8 atoms): 68 to 3,578 s each on 32 vCPUs (AMD EPYC, Intel Xeon).", "a perfect crystal, relaxed in PBEsol in VASP, 3 runs (2 to 8 atoms): 49 to 1,814 s each on 32 vCPUs (AMD EPYC, Intel Xeon).", "a perfect crystal, relaxed in RPBE in VASP, 3 runs (2 to 8 atoms): 35 to 1,243 s each on 32 vCPUs (AMD EPYC, Intel Xeon).", "a perfect crystal, relaxed in r²SCAN+rVV10 in VASP, 3 runs (2 to 8 atoms): 68 to 1,840 s each on 32 vCPUs (AMD EPYC).", "a reference gas, relaxed in r²SCAN in VASP, with its vibrations, 2 runs (2 atoms): 197 to 351 s each on 16 vCPUs (AMD EPYC).", "a reference gas, relaxed in PBEsol in VASP, with its vibrations, 2 runs (2 atoms): 131 to 195 s each on 16 vCPUs (AMD EPYC).", "a reference gas, relaxed in RPBE in VASP, with its vibrations, 2 runs (2 atoms): 90 to 185 s each on 16 vCPUs (AMD EPYC).", "a reference gas, relaxed in r²SCAN+rVV10 in VASP, with its vibrations, 2 runs (2 atoms): 550 to 1,448 s each on 16 vCPUs (AMD EPYC).", "single points in r²SCAN and r²SCAN+rVV10 in VASP, with Bader charges by critic2, and r²SCAN's levels on the fine mesh, 10 runs (127 to 129 atoms): 2,621 to 7,647 s each on 32 vCPUs (AMD EPYC, Intel Xeon).", "a PBEsol single point in VASP, on the coarse mesh, 10 runs (127 to 129 atoms): 633 to 1,209 s each on 16 vCPUs (AMD EPYC, Intel Xeon).", "a RPBE single point in VASP, on the coarse mesh, 10 runs (127 to 129 atoms): 675 to 1,480 s each on 16 vCPUs (AMD EPYC, Intel Xeon).", "a search for forms and paths with the learned potential PET-OMat-S 1.0, which only proposes structures (129 atoms): 499 s on 8 vCPUs (AMD EPYC).", "a search for forms and paths with the learned potential PET-MAD-S 1.6, which only proposes structures (129 atoms): 2,635 s on 8 vCPUs (AMD EPYC).", "the choice of the next runs, with any further paths from the learned potential PET-OMat-S 1.0, 6 runs: 1 to 2 s each on 4 vCPUs (AMD EPYC, Intel Xeon).", "a r²SCAN single point in VASP, to screen a proposed structure, 41 runs (127 to 129 atoms): 645 to 1,198 s each on 16 vCPUs (AMD EPYC, Intel Xeon).", "a r²SCAN relaxation in VASP, with the guest's force constants, 7 runs (128 to 129 atoms): 1,416 to 2,954 s each on 32 vCPUs (AMD EPYC, Intel Xeon).", "a r²SCAN search for a saddle in VASP, with the guest's force constants and a descent to its ends, 3 runs (129 atoms): 3,243 to 5,090 s each on 32 vCPUs (AMD EPYC, Intel Xeon).", "PBEsol single points in VASP, with and without spin, 5 runs (128 to 129 atoms): 1,288 to 2,436 s each on 16 vCPUs (AMD EPYC, Intel Xeon).", "a search for single sites' forms with the learned potential PET-MAD-S 1.6, which only proposes structures, 3 runs (127 atoms): 304 to 347 s each on 4 vCPUs (Intel Xeon).", "a search for single sites' forms with the learned potential PET-OMat-S 1.0, which only proposes structures, 6 runs (127 atoms): 44 to 289 s each on 4 vCPUs (Intel Xeon).", "a r²SCAN relaxation in VASP, 7 runs (127 atoms): 864 to 1,658 s each on 32 vCPUs (AMD EPYC, Intel Xeon).", "a search for the guest's forms at a vacancy with the learned potential PET-OMat-S 1.0, which only proposes structures, 6 runs (128 atoms): 103 to 259 s each on 8 vCPUs (AMD EPYC, Intel Xeon).", "a search for the guest's forms at a vacancy with the learned potential PET-MAD-S 1.6, which only proposes structures, 3 runs (128 atoms): 120 to 236 s each on 8 vCPUs (AMD EPYC, Intel Xeon)."]}